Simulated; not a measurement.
{"material": "P3₁21 Te(10-10) on R-3m Ba₃Nb₂O₈(01-15)", "family": "junctions of semiconductors and insulators", "design": {"substrate": "Ba3Nb2O8", "film": "Te", "fit": 1}, "method": "One abrupt interface between two stoichiometric slabs in vacuum, at 0 K, with the film strained to the substrate. Indices are on the axes of each space group's standard setting. Each crystal was relaxed beforehand in r²SCAN+rVV10 in VASP. The learned potential PET-MAD ranked its faces and endings, and with D3 chose the arrangement, and but for magnetic metals and some other magnets set the film's thinning and inner displacements and each slab's far face, which DFT holds as they are. r²SCAN+rVV10 in our DFT code (PAW, 480 eV, dipole correction) relaxed up to 6 Å on each side of the interface, and the same atoms of each slab alone, for up to three pairs of endings. The values are those of the pair with the highest work of separation less the cost of its two cuts, which is the potential's less what the bare slabs gain in DFT. Band edges are those of the unstrained bulk crystals in HSE06, plus any spin–orbit shift from r²SCAN in VASP, lined up by the atoms' potentials in each slab's middle, and followed to the interface along any field there.", "check_against_measurements": {"summary": "The valence offsets were compared with published measurements on 103 pairs, whatever face was measured, and the conduction offsets on 40, many of them derived from measured gaps. They were 0.91 and 0.93 eV off (root mean square). Half of the valence offsets were within 0.38 eV, but 19 missed by over 1 eV, and the worst by 3.9 eV. Sorted afterwards, those with a face that is said to be made neutral by a partly filled plane, or with a warning of a field, did no better than predicting no change, and those with a gap of over 6 eV were about 1.2 eV off. The work and the dipole are unchecked. About a fifth of the library was added after this comparison: most of its magnets, ordered alloys and semimetals, every crystal of over 24 atoms, and those with Pr, Nd or a noble gas.", "properties": {"valence offset": {"bar": "missed, with a mean error in a change of 0.92 eV, against a bar of 0.35 and 1.76 for predicting no change", "least_change_taken_as_resolved": "0.95 eV"}, "conduction offset": {"bar": "missed, with a mean error in a change of 0.70 eV, against a bar of 0.35 and 1.42 for predicting no change", "least_change_taken_as_resolved": "0.95 eV"}}}, "known_limit": "Our DFT code often warns that a k-mesh, which is shifted off Γ, lacks the crystal's symmetry. For 107 bulk crystals with that warning, the HSE06 gaps were within 0.1 eV of VASP's. Its effect on the slabs is untested.", "warnings": ["Nothing tests how far the two crystals would react in time, or whether this interface could be grown. Other faces, endings or oxygen contents can give very different values."], "substrate": {"formula": "Ba3Nb2O8", "space_group": "R-3m", "lattice_lengths_A": [6.006, 6.006, 21.349], "face": "(01-15)", "cells_in_the_ending": 1, "outer_planes_before_relaxing": "O₃, O at 0.8 Å, Ba₃Nb₂ at 1.3 Å, O at 1.9 Å", "on_the_relaxed_bare_face": "each element's outermost atom lies at a depth of 0.0 Å for O, 1.1 Å for Ba and 1.2 Å for Nb", "hse06_gap_eV": 6.19, "r2scan_rvv10_gap_without_spin_orbit_coupling_eV": 5.24, "spin_orbit_coupling_included": true, "bare_ionisation_energy_eV": 7.46, "bare_electron_affinity_eV": 1.27}, "film": {"formula": "Te", "space_group": "P3_121", "lattice_lengths_A": [4.467, 4.467, 5.95], "face": "(10-10)", "cells_in_the_ending": 1, "outer_planes_before_relaxing": "Te, Te at 1.0 Å, Te at 2.1 Å", "note": "The lattice lengths are the unstrained crystal's, and the bare levels the strained film's.", "hse06_gap_eV": 0.41, "r2scan_rvv10_gap_without_spin_orbit_coupling_eV": 0.34, "spin_orbit_coupling_included": true, "bare_ionisation_energy_eV": 4.71, "bare_electron_affinity_eV": 4.3}, "fit": "5 cells of Te(10-10) on 2 of Ba₃Nb₂O₈(01-15), with [0001] along [2-1-10], in 134.7 Å² and 246 atoms; the film is strained by +0.9% and +0.4% in the plane and −0.8% along its normal", "values": {"valence_offset_eV": 2.74, "conduction_offset_eV": -3.04, "work_of_separation_J_per_m2": 0.34, "shortest_distance_across_A": 2.81, "interface_dipole_eV": -0.01, "alignment": "straddling (type I), with the lower conduction edge in Te and the higher valence edge in Te"}, "standard_errors": {}, "definitions": {"valence_offset_eV": "The film's valence edge less the substrate's.", "conduction_offset_eV": "The film's conduction edge less the substrate's.", "work_of_separation_J_per_m2": "The energy to part the interface into two relaxed slabs, with the film still strained.", "shortest_distance_across_A": "The shortest distance between an atom of the substrate and one of the film.", "interface_dipole_eV": "How far joining raises the film's levels against the substrate's, from where a common vacuum level puts them."}, "search": ["the learned potential PET-MAD, with D3's dispersion, relaxed 32 placings, and has a work of separation of 0.35 J/m² for this one", "Ba₃Nb₂O₈ ends, before relaxing and in one cell of its face, in O₃, O at 0.8 Å, Ba₃Nb₂ at 1.3 Å, O at 1.9 Å", "Te ends, before relaxing and in one cell of its face, in Te, Te at 1.0 Å, Te at 2.1 Å", "Te is chiral, and the search may have laid it in either hand"], "other_endings": [], "bonding": "shortest distance across 2.81 Å (Te–O, the film's atom first); contacts within 1.17 times their covalent radii and 0.7 Å of both atoms' shortest: Te–Ba 3.0 per nm² at 3.64–3.91 Å", "structure": {"cell_A": [[6.006, 0.0, 0.0], [0.0, 22.432, 0.0], [0.0, 0.0, 56.0]], "symbols": "O O O O Nb Ba Ba Ba Nb O O O O O O O O Nb Ba Ba Ba Nb O O O O O O O O Nb Ba Ba Ba Nb O O O O O O O O Nb Ba Ba Ba Nb O O O O O O O O Nb Ba Ba Ba Nb O O O O O O O O Nb Ba Ba Ba Nb O O O O O O O O Nb Ba Ba Ba Nb O O O O O O O O Nb Ba Ba Ba Nb O O O O O O O O Nb Ba Ba Ba Nb O O O O O O O O Nb Ba Ba Ba Nb O O O O O O O O Nb Ba Ba Ba Nb O O O O O O O O Nb Ba Ba Ba Nb O O O O Te Te Te Te Te Te Te Te Te Te Te Te Te Te Te Te Te Te Te Te Te Te Te Te Te Te Te Te Te Te Te Te Te Te Te Te Te Te Te Te Te Te Te Te Te Te Te Te Te Te Te Te Te Te Te Te Te Te Te Te Te Te Te Te Te Te Te Te Te Te Te Te Te Te Te Te Te Te Te Te Te Te Te Te Te Te Te Te Te Te", "substrate_atoms": 156, "positions_from_the_learned_potential_A": [[5.45, 1.07, 6.92], [1.7, 4.22, 7.37], [4.57, 4.5, 7.11], [2.74, 9.28, 7.57], [0.09, 4.66, 8.11], [3.07, 6.52, 7.98], [3.32, 2.29, 8.02], [0.1, 9.06, 8.3], [5.99, 22.28, 8.14], [0.21, 6.5, 8.45], [4.76, 0.2, 9.49], [1.75, 0.11, 8.72], [5.75, 3.8, 9.72], [2.9, 5.46, 10.24], [4.38, 8.28, 10.16], [1.3, 8.54, 10.51], [2.93, 2.38, 10.76], [2.97, 8.65, 11.32], [5.95, 10.88, 11.45], [5.99, 6.32, 11.41], [5.98, 1.91, 11.42], [2.99, 4.1, 11.49], [3.2, 10.38, 11.96], [1.5, 4.31, 12.55], [4.51, 4.31, 12.55], [3.0, 7.5, 12.75], [6.01, 9.22, 13.39], [4.51, 1.2, 13.6], [1.5, 1.2, 13.6], [6.01, 6.31, 14.19], [3.0, 1.47, 14.63], [6.01, 3.65, 14.71], [3.0, 10.37, 14.72], [3.0, 5.88, 14.73], [0.0, 8.05, 14.81], [3.0, 3.21, 15.25], [4.5, 8.33, 15.85], [1.51, 8.33, 15.85], [3.0, 0.3, 16.05], [6.01, 2.03, 16.69], [1.51, 5.22, 16.9], [4.5, 5.22, 16.9], [3.0, 10.33, 17.49], [6.01, 5.49, 17.93], [3.0, 7.67, 18.01], [3.0, 3.18, 18.02], [0.0, 9.9, 18.03], [0.0, 0.86, 18.11], [0.0, 7.23, 18.55], [4.5, 1.13, 19.15], [1.51, 1.13, 19.15], [0.0, 4.32, 19.35], [3.0, 6.05, 19.99], [4.51, 9.24, 20.2], [1.5, 9.24, 20.2], [2.95, 3.16, 20.75], [3.0, 9.45, 21.26], [3.03, 0.42, 21.29], [0.08, 7.2, 21.32], [0.04, 2.71, 21.36], [3.04, 4.88, 21.42], [0.11, 22.37, 22.0], [1.53, 5.09, 22.47], [4.62, 5.12, 22.37], [2.84, 8.09, 22.49], [5.53, 9.78, 23.0], [4.2, 2.11, 23.24], [1.21, 2.3, 23.96], [0.18, 7.09, 24.22], [2.98, 2.47, 24.59], [5.93, 4.56, 24.57], [5.69, 0.17, 24.72], [2.97, 7.0, 24.75], [5.99, 8.91, 24.57], [3.33, 4.23, 25.18], [4.5, 9.02, 25.64], [1.59, 9.45, 25.25], [3.42, 1.13, 25.73], [2.44, 12.29, 6.92], [4.71, 15.44, 7.37], [1.57, 15.71, 7.11], [5.75, 20.5, 7.57], [3.09, 15.88, 8.11], [0.07, 17.74, 7.98], [0.32, 13.5, 8.02], [3.1, 20.27, 8.3], [2.98, 11.06, 8.14], [3.22, 17.72, 8.45], [1.75, 11.41, 9.49], [4.75, 11.33, 8.72], [2.74, 15.01, 9.72], [5.9, 16.67, 10.24], [1.38, 19.5, 10.16], [4.31, 19.76, 10.51], [5.93, 13.59, 10.76], [5.98, 19.87, 11.32], [2.95, 22.09, 11.45], [2.99, 17.53, 11.41], [2.97, 13.12, 11.42], [6.0, 15.31, 11.49], [0.2, 21.59, 11.96], [4.5, 15.53, 12.55], [1.51, 15.53, 12.55], [0.0, 18.72, 12.75], [3.0, 20.44, 13.39], [1.51, 12.41, 13.6], [4.5, 12.41, 13.6], [3.0, 17.53, 14.19], [0.0, 12.69, 14.63], [3.0, 14.87, 14.71], [6.01, 21.59, 14.72], [0.0, 17.09, 14.73], [3.0, 19.27, 14.81], [0.0, 14.43, 15.25], [1.5, 19.55, 15.85], [4.51, 19.55, 15.85], [0.0, 11.52, 16.05], [3.0, 13.24, 16.69], [4.51, 16.43, 16.9], [1.5, 16.43, 16.9], [0.0, 21.55, 17.49], [3.0, 16.71, 17.93], [6.01, 18.89, 18.01], [6.01, 14.39, 18.02], [3.0, 21.11, 18.03], [3.0, 12.07, 18.11], [3.0, 18.45, 18.55], [1.5, 12.35, 19.15], [4.51, 12.35, 19.15], [3.0, 15.54, 19.35], [6.01, 17.26, 19.99], [1.51, 20.45, 20.2], [4.5, 20.45, 20.2], [0.04, 14.38, 20.75], [0.0, 20.64, 21.27], [5.99, 11.65, 21.3], [2.95, 18.41, 21.32], [2.95, 13.94, 21.34], [5.98, 16.1, 21.42], [2.85, 11.18, 21.97], [4.41, 16.34, 22.37], [1.52, 16.27, 22.44], [0.13, 19.24, 22.47], [3.4, 20.88, 22.9], [1.74, 13.44, 24.01], [4.76, 13.32, 23.24], [2.88, 18.3, 24.29], [5.98, 13.72, 24.58], [3.04, 15.74, 24.54], [3.31, 11.29, 24.7], [5.98, 18.3, 24.81], [2.97, 20.14, 24.53], [5.75, 15.51, 25.1], [1.29, 20.62, 25.11], [4.43, 20.4, 25.6], [5.43, 12.54, 25.86], [3.52, 1.06, 49.08], [5.55, 21.82, 48.18], [1.53, 1.13, 47.07], [3.58, 21.32, 45.21], [5.58, 1.63, 44.21], [1.59, 21.33, 43.19], [3.59, 1.14, 41.39], [5.58, 21.81, 40.37], [1.59, 1.14, 39.35], [3.59, 21.32, 37.56], [5.58, 1.63, 36.54], [1.59, 21.33, 35.52], [3.59, 1.14, 33.72], [5.58, 21.81, 32.7], [1.59, 1.12, 31.7], [3.66, 21.35, 29.95], [5.62, 1.55, 28.75], [1.74, 21.18, 27.93], [3.52, 5.55, 49.08], [5.55, 3.88, 48.18], [1.53, 5.62, 47.07], [3.58, 3.38, 45.21], [5.58, 6.11, 44.21], [1.59, 3.38, 43.19], [3.59, 5.62, 41.39], [5.58, 3.87, 40.37], [1.59, 5.62, 39.35], [3.59, 3.38, 37.56], [5.58, 6.11, 36.54], [1.59, 3.38, 35.52], [3.59, 5.62, 33.72], [5.58, 3.87, 32.7], [1.6, 5.6, 31.69], [3.65, 3.34, 29.77], [5.61, 6.07, 28.7], [1.57, 3.29, 27.82], [3.52, 10.03, 49.08], [5.55, 8.36, 48.18], [1.53, 10.1, 47.07], [3.58, 7.86, 45.21], [5.58, 10.6, 44.21], [1.59, 7.87, 43.19], [3.59, 10.11, 41.39], [5.58, 8.36, 40.37], [1.59, 10.11, 39.35], [3.59, 7.86, 37.56], [5.58, 10.6, 36.54], [1.59, 7.87, 35.52], [3.59, 10.11, 33.72], [5.58, 8.36, 32.7], [1.59, 10.1, 31.69], [3.65, 7.83, 29.86], [5.56, 10.61, 28.78], [1.6, 7.88, 27.94], [3.52, 14.52, 49.08], [5.55, 12.85, 48.18], [1.53, 14.59, 47.07], [3.58, 12.35, 45.21], [5.58, 15.08, 44.21], [1.59, 12.35, 43.19], [3.59, 14.59, 41.39], [5.58, 12.84, 40.37], [1.59, 14.6, 39.35], [3.59, 12.35, 37.56], [5.58, 15.08, 36.54], [1.59, 12.35, 35.52], [3.59, 14.59, 33.72], [5.58, 12.84, 32.7], [1.58, 14.59, 31.71], [3.58, 12.38, 29.8], [5.56, 15.0, 28.79], [1.55, 12.36, 27.84], [3.52, 19.0, 49.08], [5.55, 17.34, 48.18], [1.53, 19.08, 47.07], [3.58, 16.84, 45.21], [5.58, 19.57, 44.21], [1.59, 16.84, 43.19], [3.59, 19.08, 41.39], [5.58, 17.33, 40.37], [1.59, 19.08, 39.35], [3.59, 16.84, 37.56], [5.58, 19.57, 36.54], [1.59, 16.84, 35.52], [3.59, 19.08, 33.72], [5.58, 17.33, 32.7], [1.59, 19.08, 31.69], [3.66, 16.81, 29.86], [5.67, 19.59, 28.87], [1.64, 16.67, 27.87]], "relaxed_positions_A": [[5.45, 1.07, 6.92], [1.7, 4.22, 7.37], [4.57, 4.5, 7.11], [2.74, 9.28, 7.57], [0.09, 4.66, 8.11], [3.07, 6.52, 7.98], [3.32, 2.29, 8.02], [0.1, 9.06, 8.3], [5.99, 22.28, 8.14], [0.21, 6.5, 8.45], [4.76, 0.2, 9.49], [1.75, 0.11, 8.72], [5.75, 3.8, 9.72], [2.9, 5.46, 10.24], [4.38, 8.28, 10.16], [1.3, 8.54, 10.51], [2.93, 2.38, 10.76], [2.97, 8.65, 11.32], [5.95, 10.88, 11.45], [5.99, 6.32, 11.41], [5.98, 1.91, 11.42], [2.99, 4.1, 11.49], [3.2, 10.38, 11.96], [1.5, 4.31, 12.55], [4.51, 4.31, 12.55], [3.0, 7.5, 12.75], [6.01, 9.22, 13.39], [4.51, 1.2, 13.6], [1.5, 1.2, 13.6], [6.01, 6.31, 14.19], [3.0, 1.47, 14.63], [6.01, 3.65, 14.71], [3.0, 10.37, 14.72], [3.0, 5.88, 14.73], [0.0, 8.05, 14.81], [3.0, 3.21, 15.25], [4.5, 8.33, 15.85], [1.51, 8.33, 15.85], [3.0, 0.3, 16.05], [6.01, 2.03, 16.69], [1.51, 5.22, 16.9], [4.5, 5.22, 16.9], [3.0, 10.33, 17.49], [6.01, 5.49, 17.93], [3.0, 7.67, 18.01], [3.0, 3.18, 18.02], [0.0, 9.9, 18.03], [0.0, 0.86, 18.11], [0.0, 7.23, 18.55], [4.5, 1.13, 19.15], [1.51, 1.13, 19.15], [0.0, 4.32, 19.35], [3.0, 6.05, 19.99], [4.51, 9.24, 20.2], [1.5, 9.24, 20.2], [2.96, 3.16, 20.76], [3.0, 9.46, 21.25], [3.02, 0.41, 21.29], [0.07, 7.19, 21.32], [0.05, 2.69, 21.32], [3.03, 4.88, 21.42], [0.16, 22.38, 21.97], [1.52, 5.09, 22.46], [4.6, 5.14, 22.38], [2.83, 8.1, 22.49], [5.49, 9.79, 23.04], [4.25, 2.12, 23.27], [1.25, 2.26, 23.92], [0.15, 7.06, 24.24], [3.0, 2.45, 24.59], [5.93, 4.5, 24.52], [5.69, 0.12, 24.66], [2.98, 6.96, 24.72], [5.98, 8.89, 24.6], [3.32, 4.21, 25.19], [4.51, 9.01, 25.68], [1.6, 9.41, 25.27], [3.42, 1.11, 25.73], [2.44, 12.29, 6.92], [4.71, 15.44, 7.37], [1.57, 15.71, 7.11], [5.75, 20.5, 7.57], [3.09, 15.88, 8.11], [0.07, 17.74, 7.98], [0.32, 13.5, 8.02], [3.1, 20.27, 8.3], [2.98, 11.06, 8.14], [3.22, 17.72, 8.45], [1.75, 11.41, 9.49], [4.75, 11.33, 8.72], [2.74, 15.01, 9.72], [5.9, 16.67, 10.24], [1.38, 19.5, 10.16], [4.31, 19.76, 10.51], [5.93, 13.59, 10.76], [5.98, 19.87, 11.32], [2.95, 22.09, 11.45], [2.99, 17.53, 11.41], [2.97, 13.12, 11.42], [6.0, 15.31, 11.49], [0.2, 21.59, 11.96], [4.5, 15.53, 12.55], [1.51, 15.53, 12.55], [0.0, 18.72, 12.75], [3.0, 20.44, 13.39], [1.51, 12.41, 13.6], [4.5, 12.41, 13.6], [3.0, 17.53, 14.19], [0.0, 12.69, 14.63], [3.0, 14.87, 14.71], [6.01, 21.59, 14.72], [0.0, 17.09, 14.73], [3.0, 19.27, 14.81], [0.0, 14.43, 15.25], [1.5, 19.55, 15.85], [4.51, 19.55, 15.85], [0.0, 11.52, 16.05], [3.0, 13.24, 16.69], [4.51, 16.43, 16.9], [1.5, 16.43, 16.9], [0.0, 21.55, 17.49], [3.0, 16.71, 17.93], [6.01, 18.89, 18.01], [6.01, 14.39, 18.02], [3.0, 21.11, 18.03], [3.0, 12.07, 18.11], [3.0, 18.45, 18.55], [1.5, 12.35, 19.15], [4.51, 12.35, 19.15], [3.0, 15.54, 19.35], [6.01, 17.26, 19.99], [1.51, 20.45, 20.2], [4.5, 20.45, 20.2], [0.05, 14.37, 20.77], [0.0, 20.65, 21.26], [5.99, 11.64, 21.31], [2.95, 18.41, 21.31], [2.96, 13.93, 21.33], [5.99, 16.1, 21.42], [2.85, 11.18, 21.96], [4.41, 16.33, 22.37], [1.51, 16.28, 22.45], [0.16, 19.25, 22.46], [3.52, 20.93, 22.96], [1.73, 13.42, 24.0], [4.74, 13.32, 23.28], [2.94, 18.29, 24.27], [5.99, 13.72, 24.6], [3.06, 15.71, 24.52], [3.33, 11.26, 24.67], [6.01, 18.27, 24.77], [3.03, 20.13, 24.55], [5.77, 15.5, 25.12], [1.33, 20.59, 25.12], [4.46, 20.36, 25.65], [5.47, 12.53, 25.88], [3.54, 1.07, 49.04], [5.56, 21.84, 48.15], [1.55, 1.15, 47.04], [3.6, 21.34, 45.18], [5.6, 1.64, 44.18], [1.61, 21.34, 43.16], [3.61, 1.15, 41.36], [5.6, 21.83, 40.34], [1.61, 1.15, 39.32], [3.61, 21.34, 37.52], [5.6, 1.64, 36.51], [1.61, 21.34, 35.49], [3.61, 1.15, 33.69], [5.6, 21.83, 32.67], [1.59, 1.16, 31.66], [3.61, 21.4, 29.96], [5.58, 1.59, 28.79], [1.71, 21.2, 27.91], [3.54, 5.56, 49.04], [5.56, 3.89, 48.15], [1.55, 5.63, 47.04], [3.6, 3.39, 45.18], [5.6, 6.13, 44.18], [1.61, 3.4, 43.16], [3.61, 5.64, 41.36], [5.6, 3.88, 40.34], [1.61, 5.64, 39.32], [3.61, 3.39, 37.52], [5.6, 6.13, 36.51], [1.61, 3.4, 35.49], [3.61, 5.64, 33.69], [5.6, 3.88, 32.67], [1.61, 5.63, 31.67], [3.62, 3.38, 29.82], [5.59, 6.11, 28.76], [1.58, 3.31, 27.85], [3.54, 10.05, 49.04], [5.56, 8.38, 48.15], [1.55, 10.12, 47.04], [3.6, 7.88, 45.18], [5.6, 10.61, 44.18], [1.61, 7.88, 43.16], [3.61, 10.12, 41.36], [5.6, 8.37, 40.34], [1.61, 10.13, 39.32], [3.61, 7.88, 37.52], [5.6, 10.61, 36.51], [1.61, 7.88, 35.49], [3.61, 10.12, 33.69], [5.6, 8.37, 32.67], [1.6, 10.14, 31.65], [3.63, 7.88, 29.89], [5.52, 10.59, 28.81], [1.58, 7.92, 27.94], [3.54, 14.53, 49.04], [5.56, 12.86, 48.15], [1.55, 14.61, 47.04], [3.6, 12.36, 45.18], [5.6, 15.1, 44.18], [1.61, 12.37, 43.16], [3.61, 14.61, 41.36], [5.6, 12.86, 40.34], [1.61, 14.61, 39.32], [3.61, 12.37, 37.52], [5.6, 15.1, 36.51], [1.61, 12.37, 35.49], [3.61, 14.61, 33.69], [5.6, 12.86, 32.67], [1.59, 14.62, 31.67], [3.53, 12.37, 29.79], [5.53, 14.96, 28.83], [1.49, 12.36, 27.83], [3.54, 19.02, 49.04], [5.56, 17.35, 48.15], [1.55, 19.09, 47.04], [3.6, 16.85, 45.18], [5.6, 19.59, 44.18], [1.61, 16.86, 43.16], [3.61, 19.1, 41.36], [5.6, 17.34, 40.34], [1.61, 19.1, 39.32], [3.61, 16.85, 37.52], [5.6, 19.59, 36.51], [1.61, 16.86, 35.49], [3.61, 19.1, 33.69], [5.6, 17.34, 32.67], [1.6, 19.12, 31.66], [3.63, 16.81, 29.87], [5.63, 19.64, 28.91], [1.62, 16.65, 27.89]], "largest_force_eV_per_A": 0.049}, "run_times": ["structure search with the learned potential PET-MAD and D3 (246 atoms): 687 s on 16 vCPUs (AMD EPYC).", "r²SCAN+rVV10 potentials and edges of a bulk crystal in our DFT code, 2 runs (3 to 13 atoms): 4 to 6 s each on 16 vCPUs (AMD EPYC).", "HSE06 band edges of a bulk crystal in our DFT code, 2 runs (3 to 13 atoms): 7 to 11 s each on 16 vCPUs (AMD EPYC).", "r²SCAN+rVV10 relaxation of a slab in our DFT code (246 atoms): 2,625 s on 60 vCPUs (Intel Xeon).", "r²SCAN+rVV10 single point of a slab in our DFT code (246 atoms): 440 s on 60 vCPUs (AMD EPYC).", "r²SCAN+rVV10 relaxation of a slab in our DFT code, 2 runs (90 to 156 atoms): 249 to 251 s each on 16 vCPUs (AMD EPYC).", "r²SCAN+rVV10 single point of a slab in our DFT code, 2 runs (90 to 156 atoms): 148 to 224 s each on 16 vCPUs (AMD EPYC, Intel Xeon)."]}